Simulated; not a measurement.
{"formula": "SrLa3Pd8", "space_group": "R3m", "property": "plasma frequency and Fermi velocity", "method": {"name": "r²SCAN", "program": "The DFT code and BoltzTraP2 26.3.1", "known_error": "In our tests on 28 metals, its plasma frequencies missed the measured ones by 13% in the median and were mostly too high, most of all in the magnets Fe and FeSn, at 1.7 and 2.6 times the measured."}, "notes": ["BoltzTraP2 interpolated the bands from 1794 irreducible k-points. The sums over the Fermi surface are at 300 K, without spin–orbit coupling. The plasma frequency is Drude's, unscreened. All electrons are taken to have one mean free path λ, which isn't calculated. Correlations that make electrons heavier are left out."], "values": {"plasma_frequency_eV": 3.2, "rms_fermi_velocity_1e5_m_per_s": 4.19, "resistivity_times_mean_free_path_1e-16_ohm_m2": 20.9, "lowest_plasma_frequency_eV": 3.14, "highest_plasma_frequency_eV": 3.31, "resistivity_times_mean_free_path_along_best_axis_1e-16_ohm_m2": 19.4, "resistivity_times_mean_free_path_along_worst_axis_1e-16_ohm_m2": 21.7}, "structure": {"cell": {"a": 5.542, "c": 27.108}, "sites": [["Sr", "3a", 0, 0, 0], ["La", "3a", 0, 0, 0.1244], ["La", "3a", 0, 0, 0.501], ["La", "3a", 0, 0, 0.627], ["Pd", "3a", 0, 0, 0.3132], ["Pd", "3a", 0, 0, 0.8131], ["Pd", "9b", 0.166, 0.834, 0.3972], ["Pd", "9b", 0.1673, 0.8327, 0.8956]], "relaxed_in": "r²SCAN", "starting_structure": "a guess, made by putting other elements into a known structure and scaling its cell"}, "ground_state": {"method": "r²SCAN", "program": "dft", "energy_above_hull_meV_per_atom": 36, "magnetic_order": "none"}, "notes_on_the_results": {"notes": ["The plasma frequency is 3.14 eV in the ab plane and 3.31 along c, with a root mean square of 3.20. On their own k-mesh, these sums have 0.45 states per eV and atom at the Fermi level.", "The resistivity times λ is 21.7 × 10⁻¹⁶ Ω m² in the ab plane and 19.4 along c, with a harmonic mean of 20.9."]}, "run_times": {"this_property": ["r²SCAN single point with band energies (12 atoms, 196 k-points, bands at 42 k-points): 57 s on 4 vCPUs (Intel Xeon).", "r²SCAN single point with band energies, 10 runs (12 atoms, 196 k-points): from 29 s (bands at 98 k-points) to 77 s (bands at 598 k-points) on 16 vCPUs, summing to 8.7 min.", "BoltzTraP2, band interpolation and Boltzmann transport, 5 runs (12 atoms, 8 bands): from 2 s (42 irreducible k-points) to 14 s (1,794 irreducible k-points) on 4 vCPUs (AMD EPYC), summing to 26 s.", "Together these used 2.4 vCPU-hours."]}}